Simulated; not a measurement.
{"formula": "La2AuGa10", "space_group": "I4/mmm", "property": "orbital make-up of the electronic states", "method": {"name": "r²SCAN, with Löwdin's projections of the states", "program": "our DFT code", "known_error": "In our tests on 61 crystals, our DFT code and VASP agreed within 0.05 eV on a centre and 1 point on a share nine times in ten, but another choice of orbitals often changes a share by 10 to 60% of itself, and typically moves a centre by 0.1 eV, or by 0.3 for an early metal's d and 0.7 for a metal's p."}, "notes": ["Our DFT code projects the states on free atoms' orbitals, made orthogonal by Löwdin's method, and our own script averages over energy, so counts and shares are approximate.", "A shell's centre is the mean energy of the middle 80% of its filled states, over all its element's atoms, and its marks are the means around their 10% and 90% points. Its count includes its share of the bonds, so a formally empty shell has one too.", "Energies are from the Fermi level, and states are counted down to −12 eV, or −17 for La 5d, Ga 4s and Ga 4p. A shell may have gaps between its marks, so its centre is a mean and needn't be a level. Weight in a distant band can pull a mark far out, and the centre too.", "Densities of states are of both spins, and are converged to about 5%, except beside narrow peaks and in dips. Those at the Fermi level are averaged over about 0.1 eV, so beside a steep edge they take in its tail.", "The rest of the states lies in shells that aren't named, such as most elements' outer s, or in no orbital, as between the atoms. Most metals' empty p shells aren't projected on, so their neighbours' counts and shares take in part of that weight.", "The d shell of La is wide enough to take in part of the neighbours' states, so its weight in the filled states and at the Fermi level can be too high.", "The f shell of La is empty in the free atom, so its count is mixed in from other states, and its weight in the filled states and at the Fermi level depends much on the projection.", "These states are calculated without spin–orbit coupling, which would split Au 5d."], "structure": {"cell": {"a": 4.501, "c": 25.668}, "sites": [["La", "4e", 0, 0, 0.1477], ["Au", "2a", 0, 0, 0], ["Ga", "4d", 0, 0.5, 0.25], ["Ga", "4e", 0, 0, 0.3012], ["Ga", "4e", 0, 0, 0.3965], ["Ga", "8g", 0, 0.5, 0.0531]], "relaxed_in": "r²SCAN", "starting_structure": "a guess, made by putting other elements into another crystal's structure, and relaxing or resizing it with learned potentials"}, "values": {"filled_shells": {"La 5d": {"electrons_per_atom": 2.0, "centre_eV": -3.0, "lower_mark_eV": -7.9, "upper_mark_eV": -0.7}, "La 4f": {"electrons_per_atom": 0.2, "centre_eV": -1.47, "lower_mark_eV": -4.7, "upper_mark_eV": -0.2}, "Au 5d": {"electrons_per_atom": 9.4, "centre_eV": -6.09, "lower_mark_eV": -7.4, "upper_mark_eV": -4.4}, "Ga 4s": {"electrons_per_atom": 1.0, "centre_eV": -6.94, "lower_mark_eV": -10.2, "upper_mark_eV": -2.3}, "Ga 4p": {"electrons_per_atom": 2.1, "centre_eV": -3.84, "lower_mark_eV": -8.6, "upper_mark_eV": -1.0}}, "states_at_the_fermi_level_per_eV_per_atom": 0.25, "mean_states_per_eV_per_atom_in_ranges_from_the_fermi_level": {"−1.5 to 0 eV": 0.3, "−0.3 to 0 eV": 0.24, "0 to 0.3 eV": 0.31, "0 to 1.5 eV": 0.61}, "shares_at_the_fermi_level_percent": {"Ga 4p": 50, "La 5d": 19, "Ga 4s": 17, "La 4f": 8, "Au 5d": 2, "the rest": 4}, "states_at_the_fermi_level_per_eV_per_atom_of_its_element": {"La 5d": 0.31, "La 4f": 0.13, "Au 5d": 0.057, "Ga 4s": 0.054, "Ga 4p": 0.16}}, "ground_state": {"method": "r²SCAN", "program": "our DFT code", "energy_above_hull_meV_per_atom": 0, "magnetic_order": "none"}, "notes_on_the_results": {"notes": ["Within 1.5 eV of the Fermi level the density of states, per eV and atom and averaged over about 0.1 eV, is highest (1.57) at the upper end of that range. Within 1.5 eV of the Fermi level it is lowest (0.21) at −0.40 eV."]}, "run_times": {"this_property": ["Our DFT code, r²SCAN single point with density of states (13 atoms, 8×8×8 k-mesh, 15×15×15 k-mesh for the density of states): 50 s on 16 vCPUs (AMD EPYC)."]}}